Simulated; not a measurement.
{"formula": "Li7AsN4", "space_group": "P4_2/nmc", "property": "Bader charges", "method": {"name": "r²SCAN, with Bader's analysis of the density", "program": "our DFT code", "known_error": "In our tests on over 100 crystals, our DFT code's and VASP's mean charges of an element differed by 0.01 e in the median, and by about 0.3 e at most, in perchlorates, where our DFT code's match a calculation with all the electrons."}, "notes": ["A Bader charge is not an oxidation state: in a salt it's usually smaller, and in an alloy it also counts how the atoms share the space.", "Our own script averages the atoms' charges, and gives any maximum of the density on a bond between two like atoms of a non-metal or metalloid to those atoms.", "The remaining notes are on the crystal's structure and ground state.", "The gap in r²SCAN is typically 20 to 30% too narrow, by our tests."], "structure": {"origin_choice": 2, "cell": {"a": 6.701, "c": 4.83}, "sites": [["Li", "2a", 0.75, 0.25, 0.75], ["Li", "4d", 0.25, 0.25, 0.1527], ["Li", "8f", 0.0136, 0.9864, 0.25], ["As", "2b", 0.75, 0.25, 0.25], ["N", "8g", 0.25, 0.5241, 0.9631]], "relaxed_in": "r²SCAN", "starting_structure": "a guess, made by putting other elements into another crystal's structure, and relaxing or resizing it with learned potentials"}, "values": {"mean_charges_e": {"Li": 0.86, "As": 2.02, "N": -2.01}, "mean_basin_volumes_Å3": {"Li": 3.0, "As": 9.8, "N": 19.4}}, "ground_state": {"method": "r²SCAN", "program": "our DFT code", "energy_above_hull_meV_per_atom": 0, "magnetic_order": "none"}, "run_times": {"this_property": ["Our DFT code, r²SCAN single point with Bader charges (24 atoms, 160 k-points): 17 s on 4 vCPUs (Intel Xeon)."]}}